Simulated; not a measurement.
{"series": "The (110) films of CoAl (CsCl type), with F on the upper face", "what_changes": "the thickness", "about": "These values are gathered from the members' own records, and the series may have further members that aren't given here. A pair of members is compared in the methods that have both. The methods disagree on it if two put it in opposite orders, each by more than any stated margin, and it's otherwise too close to tell if one is within that margin. Signs are counted likewise. A percentage is null where the mean size is within the margin. Agreement between methods doesn't show that they're right.", "quantities": [{"quantity": "the ballistic conductance per area along [001], in 1/(fΩ m²)", "methods_and_checks": ["Plane-wave DFT in VASP, for perfect, free-standing cuts through the crystal, relaxed in PBEsol, and scaled to each other method's lattice. The cover has one atom in each repeat of the bare film, or 8.9 per nm². It's perfectly ordered, so it changes the bands but scatters nothing. Its atoms lie 2.8 Å apart, in rows that are 4.0 Å apart and run at 0° to [001] and 90° to [1-10]. Sizes are nominal. The ballistic conductance counts the open channels at 300 K, and isn't a resistivity. It hasn't been checked against measurements."], "members": [{"member": "0.80 nm, of Al4Co4F", "PBEsol": 0.86, "r²SCAN": 0.855, "RPBE": 0.828}, {"member": "1.20 nm, of Al6Co6F", "PBEsol": 0.577, "r²SCAN": 0.572, "RPBE": 0.55}], "agreement": {"margin": 0.01, "all methods": {"on_each_member's_sign": {"agree": 2, "disagree": 0}, "on_each_pair's_order": {"agree": 1, "disagree": 0}}, "r²SCAN against PBEsol": {"on_each_member's_sign": {"agree": 2, "disagree": 0}, "on_each_pair's_order": {"agree": 1, "disagree": 0}, "mean_difference": -0.005, "mean_absolute_difference_as_percent_of_the_mean_size": 0.7, "mean_absolute_difference_in_changes_between_members_as_percent_of_their_mean_size": 0.0}, "RPBE against PBEsol": {"on_each_member's_sign": {"agree": 2, "disagree": 0}, "on_each_pair's_order": {"agree": 1, "disagree": 0}, "mean_difference": -0.0295, "mean_absolute_difference_as_percent_of_the_mean_size": 4.1, "mean_absolute_difference_in_changes_between_members_as_percent_of_their_mean_size": 1.8}}}, {"quantity": "the ballistic conductance per area along [1-10], in 1/(fΩ m²)", "methods_and_checks": ["Plane-wave DFT in VASP, for perfect, free-standing cuts through the crystal, relaxed in PBEsol, and scaled to each other method's lattice. The cover has one atom in each repeat of the bare film, or 8.9 per nm². It's perfectly ordered, so it changes the bands but scatters nothing. Its atoms lie 2.8 Å apart, in rows that are 4.0 Å apart and run at 0° to [001] and 90° to [1-10]. Sizes are nominal. The ballistic conductance counts the open channels at 300 K, and isn't a resistivity. It hasn't been checked against measurements."], "members": [{"member": "0.80 nm, of Al4Co4F", "PBEsol": 0.435, "r²SCAN": 0.489, "RPBE": 0.434}, {"member": "1.20 nm, of Al6Co6F", "PBEsol": 0.344, "r²SCAN": 0.353, "RPBE": 0.333}], "agreement": {"margin": 0.01, "all methods": {"on_each_member's_sign": {"agree": 2, "disagree": 0}, "on_each_pair's_order": {"agree": 1, "disagree": 0}}, "r²SCAN against PBEsol": {"on_each_member's_sign": {"agree": 2, "disagree": 0}, "on_each_pair's_order": {"agree": 1, "disagree": 0}, "mean_difference": 0.0315, "mean_absolute_difference_as_percent_of_the_mean_size": 8.1, "mean_absolute_difference_in_changes_between_members_as_percent_of_their_mean_size": 49.5}, "RPBE against PBEsol": {"on_each_member's_sign": {"agree": 2, "disagree": 0}, "on_each_pair's_order": {"agree": 1, "disagree": 0}, "mean_difference": -0.006, "mean_absolute_difference_as_percent_of_the_mean_size": 1.5, "mean_absolute_difference_in_changes_between_members_as_percent_of_their_mean_size": 11.0}}}, {"quantity": "the adsorption energy over half a molecule, in eV", "methods_and_checks": ["Plane-wave DFT in VASP, for perfect, free-standing cuts through the crystal, relaxed in PBEsol, and scaled to each other method's lattice. The cover has one atom in each repeat of the bare film, or 8.9 per nm². It's perfectly ordered, so it changes the bands but scatters nothing. Its atoms lie 2.8 Å apart, in rows that are 4.0 Å apart and run at 0° to [001] and 90° to [1-10]. Sizes are nominal. The ballistic conductance counts the open channels at 300 K, and isn't a resistivity. It hasn't been checked against measurements."], "members": [{"member": "0.80 nm, of Al4Co4F", "PBEsol": -3.72, "r²SCAN": -3.9, "RPBE": -3.4}, {"member": "1.20 nm, of Al6Co6F", "PBEsol": -3.72, "r²SCAN": -3.92, "RPBE": -3.41}], "agreement": {"margin": 0.03, "all methods": {"on_each_member's_sign": {"agree": 2, "disagree": 0}, "on_each_pair's_order": {"agree": 0, "disagree": 0, "too_close_to_tell": 1}}, "r²SCAN against PBEsol": {"on_each_member's_sign": {"agree": 2, "disagree": 0}, "on_each_pair's_order": {"agree": 0, "disagree": 0, "too_close_to_tell": 1}, "mean_difference": -0.19, "mean_absolute_difference_as_percent_of_the_mean_size": 5.1, "mean_absolute_difference_in_changes_between_members_as_percent_of_their_mean_size": null}, "RPBE against PBEsol": {"on_each_member's_sign": {"agree": 2, "disagree": 0}, "on_each_pair's_order": {"agree": 0, "disagree": 0, "too_close_to_tell": 1}, "mean_difference": 0.315, "mean_absolute_difference_as_percent_of_the_mean_size": 8.5, "mean_absolute_difference_in_changes_between_members_as_percent_of_their_mean_size": null}}}]}